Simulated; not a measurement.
{"material": "P4₂/mnm GeO₂(110) on Pbcn Rh₂S₃(100)", "family": "junctions of semiconductors and insulators", "design": {"substrate": "Rh2S3", "film": "GeO2", "fit": 1}, "method": "One abrupt interface between two stoichiometric slabs in vacuum, at 0 K, with the film strained to the substrate. Indices are on the axes of each space group's standard setting. Each crystal was relaxed beforehand in r²SCAN+rVV10 in VASP. The learned potential PET-MAD ranked its faces and endings, and with D3 chose the arrangement, and but for magnetic metals and some other magnets set the film's thinning and inner displacements and each slab's far face, which DFT holds as they are. r²SCAN+rVV10 in our DFT code (PAW, 480 eV, dipole correction) relaxed up to 6 Å on each side of the interface, and the same atoms of each slab alone, for up to three pairs of endings. The values are those of the pair with the highest work of separation less the cost of its two cuts, which is the potential's less what the bare slabs gain in DFT. Band edges are those of the unstrained bulk crystals in HSE06, plus any spin–orbit shift from r²SCAN in VASP, lined up by the atoms' potentials in each slab's middle, and followed to the interface along any field there.", "check_against_measurements": {"summary": "The valence offsets were compared with published measurements on 103 pairs, whatever face was measured, and the conduction offsets on 40, many of them derived from measured gaps. They were 0.91 and 0.93 eV off (root mean square). Half of the valence offsets were within 0.38 eV, but 19 missed by over 1 eV, and the worst by 3.9 eV. Sorted afterwards, those with a face that is said to be made neutral by a partly filled plane, or with a warning of a field, did no better than predicting no change, and those with a gap of over 6 eV were about 1.2 eV off. The work and the dipole are unchecked. About a fifth of the library was added after this comparison: most of its magnets, ordered alloys and semimetals, every crystal of over 24 atoms, and those with Pr, Nd or a noble gas.", "properties": {"valence offset": {"bar": "missed, with a mean error in a change of 0.92 eV, against a bar of 0.35 and 1.76 for predicting no change", "least_change_taken_as_resolved": "0.95 eV"}, "conduction offset": {"bar": "missed, with a mean error in a change of 0.70 eV, against a bar of 0.35 and 1.42 for predicting no change", "least_change_taken_as_resolved": "0.95 eV"}}}, "warnings": ["Nothing tests how far the two crystals would react in time, or whether this interface could be grown. Other faces, endings or oxygen contents can give very different values."], "substrate": {"formula": "Rh2S3", "space_group": "Pbcn", "lattice_lengths_A": [8.486, 5.989, 6.145], "face": "(100)", "cells_in_the_ending": 1, "outer_planes_before_relaxing": "S₂, Rh₂ at 0.4 Å, S₂ at 1.3 Å, Rh₂ at 2.2 Å", "on_the_relaxed_bare_face": "each element's outermost atom lies at a depth of 0.0 Å for S and 0.5 Å for Rh", "hse06_gap_eV": 1.14, "r2scan_rvv10_gap_without_spin_orbit_coupling_eV": 0.46, "spin_orbit_coupling_included": true, "bare_ionisation_energy_eV": 5.7, "bare_electron_affinity_eV": 4.55}, "film": {"formula": "GeO2", "space_group": "P4_2/mnm", "lattice_lengths_A": [4.4, 4.4, 2.875], "face": "(110)", "cells_in_the_ending": 1, "outer_planes_before_relaxing": "O, Ge₂O₂ at 1.2 Å, O at 2.4 Å", "on_the_relaxed_bare_face": "each element's outermost atom lies at a depth of 0.0 Å for O and 1.0 Å for Ge", "note": "The lattice lengths are the unstrained crystal's, and the bare levels the strained film's.", "hse06_gap_eV": 3.75, "r2scan_rvv10_gap_without_spin_orbit_coupling_eV": 2.51, "spin_orbit_coupling_included": true, "bare_ionisation_energy_eV": 9.19, "bare_electron_affinity_eV": 5.44}, "fit": "2 cells of GeO₂(110) on 1 of Rh₂S₃(100), with [001] along [010], in 36.8 Å² and 132 atoms; the film is strained by +4.2% and −1.2% in the plane and −1.1% along its normal", "values": {"valence_offset_eV": -2.69, "conduction_offset_eV": -0.09, "work_of_separation_J_per_m2": 0.9, "shortest_distance_across_A": 1.65, "interface_dipole_eV": 0.8, "alignment": "between types I and II, as the two conduction edges are nearly level"}, "standard_errors": {}, "definitions": {"valence_offset_eV": "The film's valence edge less the substrate's.", "conduction_offset_eV": "The film's conduction edge less the substrate's.", "work_of_separation_J_per_m2": "The energy to part the interface into two relaxed slabs, with the film still strained.", "shortest_distance_across_A": "The shortest distance between an atom of the substrate and one of the film.", "interface_dipole_eV": "How far joining raises the film's levels against the substrate's, from where a common vacuum level puts them."}, "search": ["the learned potential PET-MAD, with D3's dispersion, relaxed 32 placings, and has a work of separation of 0.78 J/m² for this one", "Rh₂S₃ ends, before relaxing and in one cell of its face, in S₂, Rh₂ at 0.4 Å, S₂ at 1.3 Å, Rh₂ at 2.2 Å", "GeO₂ ends, before relaxing and in one cell of its face, in O, Ge₂O₂ at 1.2 Å, O at 2.4 Å"], "other_endings": [], "bonding": "shortest distance across 1.65 Å (O–S, the film's atom first); contacts within 1.17 times their covalent radii and 0.7 Å of both atoms' shortest: O–S 2.7 per nm² at 1.65 Å, O–Rh 2.7 per nm² at 2.03 Å, Ge–Rh 2.7 per nm² at 2.57 Å", "structure": {"cell_A": [[5.989, 0.0, 0.0], [0.0, 6.145, 0.0], [0.0, 0.0, 56.0]], "symbols": "S S Rh Rh S S Rh Rh S S S S Rh Rh S S Rh Rh S S S S Rh Rh S S Rh Rh S S S S Rh Rh S S Rh Rh S S S S Rh Rh S S Rh Rh S S S S Rh Rh S S Rh Rh S S O Ge Ge O O O O Ge Ge O O O O Ge Ge O O O O Ge Ge O O O O Ge Ge O O O O Ge Ge O O O O Ge Ge O O O O Ge Ge O O O O Ge Ge O O O O Ge Ge O O O O Ge Ge O O O O Ge Ge O O O", "substrate_atoms": 60, "positions_from_the_learned_potential_A": [[3.63, 0.63, 6.51], [2.35, 3.71, 6.51], [4.38, 2.78, 7.03], [1.6, 5.85, 7.03], [0.33, 1.49, 7.75], [5.65, 4.56, 7.75], [1.5, 3.26, 8.72], [4.49, 0.19, 8.72], [2.37, 5.47, 9.14], [3.62, 2.39, 9.14], [0.65, 2.42, 10.74], [5.33, 5.49, 10.75], [1.48, 0.2, 11.13], [4.51, 3.27, 11.13], [2.71, 4.61, 12.04], [3.28, 1.54, 12.04], [4.5, 5.94, 12.94], [1.49, 2.87, 12.94], [5.34, 3.73, 13.32], [0.65, 0.65, 13.32], [3.65, 0.65, 14.99], [2.34, 3.73, 14.99], [4.48, 2.87, 15.37], [1.51, 5.94, 15.37], [0.29, 1.54, 16.28], [5.7, 4.61, 16.28], [1.51, 3.27, 17.18], [4.48, 0.2, 17.18], [2.34, 5.49, 17.57], [3.65, 2.42, 17.57], [0.65, 2.42, 19.23], [5.34, 5.49, 19.23], [1.49, 0.2, 19.62], [4.5, 3.27, 19.62], [2.71, 4.61, 20.52], [3.28, 1.54, 20.52], [4.5, 5.94, 21.43], [1.49, 2.87, 21.43], [5.34, 3.73, 21.81], [0.65, 0.65, 21.81], [3.65, 0.65, 23.48], [2.34, 3.73, 23.48], [4.48, 2.87, 23.86], [1.51, 5.94, 23.86], [0.29, 1.54, 24.76], [5.7, 4.61, 24.76], [1.51, 3.26, 25.67], [4.49, 0.19, 25.67], [2.34, 5.49, 26.06], [3.65, 2.42, 26.07], [0.67, 2.4, 27.69], [5.33, 5.51, 27.69], [1.5, 0.17, 28.11], [4.48, 3.27, 28.13], [2.7, 4.6, 29.1], [3.31, 1.5, 29.11], [4.59, 5.93, 30.04], [1.42, 2.81, 29.82], [5.37, 3.82, 30.18], [0.71, 0.62, 30.3], [4.54, 0.06, 49.49], [4.54, 3.13, 48.13], [0.05, 0.06, 48.45], [0.05, 4.27, 48.42], [0.05, 1.99, 48.42], [4.55, 0.06, 47.07], [4.54, 3.13, 46.35], [4.54, 0.06, 45.22], [0.05, 3.13, 45.12], [0.05, 1.27, 45.17], [0.05, 4.99, 45.17], [4.55, 3.13, 43.98], [4.55, 0.06, 43.3], [4.54, 3.13, 42.1], [0.05, 0.06, 42.1], [0.05, 4.33, 42.1], [0.05, 1.94, 42.1], [4.55, 0.06, 40.9], [4.55, 3.13, 40.22], [4.54, 0.06, 39.02], [0.05, 3.13, 39.02], [0.05, 1.25, 39.03], [0.05, 5.01, 39.02], [4.55, 3.13, 37.83], [4.55, 0.06, 37.15], [4.54, 3.14, 35.98], [0.03, 0.06, 35.94], [0.04, 4.33, 35.93], [0.04, 1.94, 35.93], [4.53, 0.05, 34.69], [4.54, 3.15, 34.0], [4.54, 0.05, 32.66], [0.13, 3.13, 32.94], [0.08, 1.27, 32.94], [0.12, 5.0, 32.86], [4.78, 3.1, 31.52], [1.54, 0.06, 49.49], [1.55, 3.13, 48.13], [3.04, 0.06, 48.45], [3.04, 4.27, 48.42], [3.05, 1.99, 48.42], [1.55, 0.06, 47.07], [1.55, 3.13, 46.35], [1.55, 0.06, 45.22], [3.05, 3.13, 45.12], [3.05, 1.27, 45.17], [3.05, 4.99, 45.17], [1.55, 3.13, 43.98], [1.55, 0.06, 43.3], [1.55, 3.13, 42.1], [3.05, 0.06, 42.1], [3.05, 4.33, 42.1], [3.05, 1.94, 42.1], [1.55, 0.06, 40.9], [1.55, 3.13, 40.22], [1.55, 0.06, 39.02], [3.05, 3.13, 39.02], [3.05, 1.25, 39.03], [3.05, 5.01, 39.02], [1.55, 3.13, 37.83], [1.55, 0.06, 37.15], [1.55, 3.13, 36.01], [3.07, 0.06, 35.95], [3.06, 4.32, 35.94], [3.06, 1.94, 35.94], [1.57, 0.06, 34.77], [1.55, 3.13, 34.17], [1.54, 0.08, 32.94], [2.98, 3.14, 32.99], [3.03, 1.28, 32.79], [3.01, 5.0, 32.81], [1.61, 3.14, 31.81]], "relaxed_positions_A": [[3.63, 0.63, 6.51], [2.35, 3.71, 6.51], [4.38, 2.78, 7.03], [1.6, 5.85, 7.03], [0.33, 1.49, 7.75], [5.65, 4.56, 7.75], [1.5, 3.26, 8.72], [4.49, 0.19, 8.72], [2.37, 5.47, 9.14], [3.62, 2.39, 9.14], [0.65, 2.42, 10.74], [5.33, 5.49, 10.75], [1.48, 0.2, 11.13], [4.51, 3.27, 11.13], [2.71, 4.61, 12.04], [3.28, 1.54, 12.04], [4.5, 5.94, 12.94], [1.49, 2.87, 12.94], [5.34, 3.73, 13.32], [0.65, 0.65, 13.32], [3.65, 0.65, 14.99], [2.34, 3.73, 14.99], [4.48, 2.87, 15.37], [1.51, 5.94, 15.37], [0.29, 1.54, 16.28], [5.7, 4.61, 16.28], [1.51, 3.27, 17.18], [4.48, 0.2, 17.18], [2.34, 5.49, 17.57], [3.65, 2.42, 17.57], [0.65, 2.42, 19.23], [5.34, 5.49, 19.23], [1.49, 0.2, 19.62], [4.5, 3.27, 19.62], [2.71, 4.61, 20.52], [3.28, 1.54, 20.52], [4.5, 5.94, 21.43], [1.49, 2.87, 21.43], [5.34, 3.73, 21.81], [0.65, 0.65, 21.81], [3.65, 0.65, 23.48], [2.34, 3.73, 23.48], [4.48, 2.87, 23.86], [1.51, 5.94, 23.86], [0.29, 1.54, 24.76], [5.7, 4.61, 24.76], [1.5, 3.27, 25.67], [4.49, 0.2, 25.66], [2.35, 5.48, 26.07], [3.64, 2.41, 26.07], [0.66, 2.4, 27.69], [5.32, 5.52, 27.71], [1.51, 0.19, 28.12], [4.47, 3.27, 28.14], [2.7, 4.61, 29.12], [3.29, 1.52, 29.12], [4.59, 5.93, 30.05], [1.41, 2.83, 29.82], [5.36, 3.84, 30.18], [0.71, 0.64, 30.3], [4.54, 0.07, 49.51], [4.54, 3.14, 48.15], [0.05, 0.07, 48.47], [0.05, 4.28, 48.45], [0.05, 2.0, 48.44], [4.55, 0.06, 47.09], [4.54, 3.14, 46.37], [4.54, 0.07, 45.25], [0.05, 3.14, 45.14], [0.05, 1.28, 45.19], [0.05, 5.0, 45.19], [4.54, 3.14, 44.0], [4.54, 0.07, 43.32], [4.54, 3.14, 42.13], [0.05, 0.07, 42.13], [0.05, 4.33, 42.13], [0.05, 1.95, 42.12], [4.54, 0.07, 40.93], [4.54, 3.14, 40.25], [4.54, 0.07, 39.05], [0.05, 3.14, 39.05], [0.05, 1.26, 39.05], [0.05, 5.02, 39.05], [4.54, 3.14, 37.85], [4.54, 0.07, 37.17], [4.54, 3.14, 35.98], [0.02, 0.07, 35.95], [0.04, 4.33, 35.97], [0.04, 1.95, 35.97], [4.54, 0.06, 34.73], [4.54, 3.16, 34.03], [4.53, 0.07, 32.6], [0.13, 3.14, 32.96], [0.08, 1.28, 32.97], [0.12, 5.01, 32.89], [4.77, 3.12, 31.55], [1.54, 0.07, 49.51], [1.55, 3.14, 48.15], [3.04, 0.07, 48.47], [3.04, 4.28, 48.45], [3.04, 2.0, 48.44], [1.55, 0.06, 47.09], [1.55, 3.14, 46.37], [1.55, 0.07, 45.25], [3.05, 3.14, 45.14], [3.05, 1.28, 45.19], [3.05, 5.0, 45.19], [1.55, 3.14, 44.0], [1.55, 0.07, 43.32], [1.55, 3.14, 42.13], [3.05, 0.07, 42.13], [3.05, 4.33, 42.13], [3.05, 1.95, 42.12], [1.55, 0.07, 40.93], [1.55, 3.14, 40.25], [1.55, 0.07, 39.05], [3.05, 3.14, 39.05], [3.05, 1.26, 39.05], [3.05, 5.02, 39.05], [1.55, 3.14, 37.85], [1.55, 0.07, 37.17], [1.55, 3.14, 36.02], [3.08, 0.07, 35.96], [3.06, 4.33, 35.98], [3.06, 1.95, 35.97], [1.56, 0.07, 34.8], [1.56, 3.14, 34.19], [1.54, 0.09, 32.97], [2.99, 3.15, 32.99], [3.02, 1.28, 32.83], [2.99, 5.02, 32.84], [1.62, 3.14, 31.82]], "largest_force_eV_per_A": 0.025}, "run_times": ["structure search with the learned potential PET-MAD and D3 (132 atoms): 315 s on 16 vCPUs (Intel Xeon).", "r²SCAN+rVV10 potentials and edges of a bulk crystal in our DFT code, 2 runs (6 to 20 atoms): 4 to 7 s each on 16 vCPUs (AMD EPYC).", "HSE06 band edges of a bulk crystal in our DFT code (20 atoms): 10 s on 60 vCPUs (AMD EPYC).", "HSE06 band edges of a bulk crystal in our DFT code (6 atoms): 5 s on 16 vCPUs (AMD EPYC).", "r²SCAN+rVV10 relaxation of a slab in our DFT code, 3 runs (60 to 132 atoms): 125 to 1,765 s each on 16 vCPUs (Intel Xeon).", "r²SCAN+rVV10 single point of a slab in our DFT code, 3 runs (60 to 132 atoms): 45 to 177 s each on 16 vCPUs (AMD EPYC, Intel Xeon)."]}